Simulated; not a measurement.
{"property": "binding of a point defect to a dislocation", "host": "Ta", "host_structure": "bcc", "dislocation": "1/2⟨111⟩ edge dislocation", "burgers_vector": "1/2⟨111⟩, 2.84 Å long", "line": "⟨112⟩", "glide_plane": "{110}", "defect": "Ni in place of Ta", "series": ["Substitutes for Ta, and its vacancy, at the 1/2⟨111⟩ edge dislocation in Ta, by defect", "Ni in place of Ta at the dislocations of Ta, by dislocation", "Substitutional Ni at the 1/2⟨111⟩ edge dislocation in bcc elements, by host"], "definition": "The defect's energy in the perfect crystal less that at its best place found at the core, each over the same cell without it, so that a positive value means attraction. The defect is defined by the atoms added and removed, and may take any shape.", "cell": "A periodic cell of 414 atoms, 8.0 Å long along the line, has two straight dislocations of opposite sign. Each lies 20 Å from the nearest other, and the cell was strained to cancel its mean normal stresses across the line, which leaves shear stresses of up to 0.3 GPa. One dislocation takes the defect.", "method": "Plane-wave PAW DFT in our DFT code, at 0 K, with no vibrations or spin–orbit coupling. Every run has a cutoff of 330 eV (the middle of its fade, and below the program's default for many elements), with our DFT code's larger frozen core for Ta, and Gaussian smearing of 0.25 eV. PBEsol relaxed the structures, at its own lattice. The values in r²SCAN and RPBE are single points on those, scaled to each one's own volume. Each supercell's energy follows our DFT code's search for lower electronic states, magnetic ones included. The reference is a perfect supercell of 216 atoms with the same length along the line. Forces are under 0.02 eV/Å, with the atoms over 11 Å across the line from the defect held, on a 1×1×2 k-mesh that is shifted by a quarter step. Half-shifted meshes of 2×2×8 and 3×3×8 in the two cells, run from the same moments with no new search, change PBEsol's binding by -0.02 eV, which is added to each method's value. They also decide between places within 0.08 eV.", "search": "At the core the learned potential PET-OMat made 47 relaxations, from unlike sites and from random leaps. DFT relaxed 6 structures: the lowest of those and some sites picked for their strain or bonding. The perfect crystal was searched likewise, with 1 in DFT.", "known_errors": "This kind of calculation narrowly missed its check against measurements. r²SCAN gave 9 of 13 bindings within a factor of 1.5 (median error 18%), while H in Al, N in Fe, O in Ta and Ag in Al were 36 to 70% too weak. Differences between like cases had 13 of 16 signs right, but a median error of 53%, where 50% was allowed. That covers only the hosts Al, Fe, Ni, Cu, Ag, Ta and W. In a test with embedded-atom potentials, this cell bound a vacancy 8% more strongly in W and 2% more strongly in Fe than a cell over twice as wide. In 5 DFT repeats, a line at least half as long again changed the binding by 0.015 eV (3%) on average. In 11 random cases, a search twice as wide and from another seed changed none by over 0.03 eV (3%). On nine bindings in Al, Cu, Mo and W, eight of them in smaller cells, r²SCAN in VASP differed by 0.012 eV (2%) on average, and by at most 0.035 eV (9%). On 27 in Al, Nb and Ta it differed by 0.029 eV (4%) on average, and most for Fe, whose moments differed too: by 0.12 eV (14%) in Ta, and by 0.23 eV in Nb, where our DFT code found no binding. In 58 tests of r²SCAN, PBEsol and RPBE on small cells, these settings gave forces within 0.5% of those at 600 eV with the default cores.", "binding_energy_eV": {"PBEsol": 0.88, "r²SCAN": 0.92, "RPBE": 0.81}, "agreement": "All find attraction. They span 0.11 eV, or 13% of their mean size.", "by_place": {"about": "PBEsol's binding at each unlike place that it relaxed, on the relaxations' mesh, plus the finer meshes' change of the best place's binding. So the other rows can be 0.1 eV off.", "columns": ["x from the core's middle (Å)", "y", "the clean site's volume (% over the crystal's)", "nearest atoms", "binding (eV)"], "rows": [[0.0, -0.9, -2.7, "10 Ta at 2.47–3.05 Å", 0.88], [0.9, -0.9, -3.2, "10 Ta at 2.46–3.07 Å", 0.86], [-1.8, -0.8, -3.3, "9 Ta at 2.46–3.06 Å", 0.79], [0.0, -3.2, -3.8, "12 Ta at 2.63–3.19 Å", 0.35], [-14.5, 0.0, -0.3, "14 Ta at 2.78–3.30 Å", 0.02, "between the dislocations"], [0.5, 1.9, 11.5, "10 Ta at 2.63–3.26 Å", -0.4]]}, "structures_in_PBEsol": {"about": "Of the main states. Atoms are given in Å from the guest, with z along the line, and at the core y normal to {110}. The crystal's nearest neighbours are 2.84 Å apart. A Löwdin charge depends on its basis, and suits only a comparison of the two places.", "clean_core": {"atoms_unlike_the_crystal's_by_common_neighbour_analysis_in_8.04_ang_of_line": {"other": 13}}, "at_the_core": {"ang_from_the_core's_middle": 0.9, "side": "the extra half-plane's (compressed)", "clean_site's_Voronoi_volume_percent_over_the_crystal's": -2.7, "nearest_atoms": "10 Ta at 2.47–3.05 Å", "ang_off_its_site": 0.26, "host_atoms_that_moved_over_0.3_bonds": 0, "Lowdin_charge_e": 0.5, "moment_added_to_the_cell_muB": 0.0, "atoms": ["Ni 0.00 0.00 0.00", "Ta 2.44 0.36 0.13", "Ta -2.44 0.37 -0.12", "Ta 0.87 -2.13 -1.32", "Ta -0.88 -2.13 1.32", "Ta 0.85 0.19 2.75", "Ta -0.85 0.19 -2.75", "Ta 0.43 2.57 1.33", "Ta -0.45 2.57 -1.33", "Ta 1.69 0.29 -2.52", "Ta -1.69 0.30 2.52", "Ta 1.81 -2.13 1.36", "Ta -1.82 -2.12 -1.36", "Ta 2.72 2.76 -1.32", "Ta -2.73 2.76 1.32"]}, "in_the_perfect_crystal": {"nearest_atoms": "14 Ta at 2.79–3.29 Å", "ang_off_its_site": 0.0, "host_atoms_that_moved_over_0.3_bonds": 0, "Lowdin_charge_e": 0.5, "moment_added_to_the_cell_muB": 0.0, "atoms": ["Ni 0.00 0.00 0.00", "Ta 0.93 -2.28 -1.32", "Ta -0.93 2.28 1.32", "Ta 2.79 0.00 -0.01", "Ta -2.79 0.00 0.01", "Ta -0.93 -2.28 1.32", "Ta 0.93 2.28 -1.33", "Ta -0.93 0.00 -2.65", "Ta 0.93 0.00 2.65", "Ta 1.90 2.32 1.34", "Ta -1.90 -2.32 -1.34", "Ta 1.90 -2.32 1.35", "Ta -1.90 2.32 -1.35", "Ta -1.89 0.00 2.69", "Ta 1.89 0.00 -2.69"]}}, "run_times": ["PBEsol relaxation of the host alone in the dipole's cell, with a search for lower electronic states, in our DFT code (414 atoms): 88 s on one H200.", "a search of a defect's sites and shapes, with the learned potential PET-OMat, 2 runs (216 to 414 atoms): 52 to 82 s each on 16 vCPUs (AMD EPYC).", "PBEsol relaxation of the defect in the dipole's cell, with a search for lower electronic states, in our DFT code, 6 runs (414 atoms): 83 to 89 s each on one H100.", "PBEsol single point of the host alone in the dipole's cell, on a finer mesh, in our DFT code (414 atoms): 34 s on one H100.", "PBEsol single point of the defect in the dipole's cell, on a finer mesh, in our DFT code, 2 runs (414 atoms): 36 s each on one H100.", "r²SCAN single point of the defect in the dipole's cell, with a search for lower electronic states, in our DFT code (414 atoms): 126 s on one H100.", "r²SCAN single point of the host alone in the dipole's cell, with a search for lower electronic states, in our DFT code (414 atoms): 118 s on one H100.", "RPBE single point of the defect in the dipole's cell, with a search for lower electronic states, in our DFT code (414 atoms): 69 s on one H100.", "RPBE single point of the host alone in the dipole's cell, with a search for lower electronic states, in our DFT code (414 atoms): 64 s on one H200.", "PBEsol relaxation of the host alone in the perfect supercell, with a search for lower electronic states, in our DFT code (216 atoms): 687 s on 16 vCPUs (AMD EPYC).", "PBEsol relaxation of the defect in the perfect supercell, with a search for lower electronic states, in our DFT code (216 atoms): 29 s on one H100.", "PBEsol single point of the host alone in the perfect supercell, on a finer mesh, in our DFT code (216 atoms): 20 s on one H200.", "PBEsol single point of the defect in the perfect supercell, on a finer mesh, in our DFT code (216 atoms): 21 s on one H100.", "r²SCAN single point of the defect in the perfect supercell, with a search for lower electronic states, in our DFT code (216 atoms): 44 s on one H100.", "r²SCAN single point of the host alone in the perfect supercell, with a search for lower electronic states, in our DFT code (216 atoms): 1,145 s on 16 vCPUs (AMD EPYC).", "RPBE single point of the defect in the perfect supercell, with a search for lower electronic states, in our DFT code (216 atoms): 27 s on one H100.", "RPBE single point of the host alone in the perfect supercell, with a search for lower electronic states, in our DFT code (216 atoms): 814 s on 16 vCPUs (AMD EPYC)."]}